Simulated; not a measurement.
{"series": "Selective deposition: MoCl₅ [molybdenum pentachloride] on a layer of thiophene on each surface", "what_changes": "the surface", "about": "These values are gathered from the members' own records, and the series may have further members that aren't given here. A pair of members is compared in the methods that have both. The methods disagree on it if two put it in opposite orders, each by more than any stated margin, and it's otherwise too close to tell if one is within that margin. Signs are counted likewise. A percentage is null where the mean size is within the margin. Agreement between methods doesn't show that they're right.", "quantities": [{"quantity": "the whole precursor's adsorption energy on the full layer, in eV", "methods_and_checks": ["Plane-wave PAW DFT on slabs in the DFT code. Learned potentials proposed the structures, r²SCAN+rVV10 converged them, and any other method is a single point on those. Energies have no zero-point terms. Each member has the fastest of its searched reactions, by transition-state theory at 250 °C and 10 Pa, so the sort can change along the series. A product can fall back until its by-product leaves, or until a further step uses it up, which is assumed to take a second. An H atom that splits off an arriving molecule on a metal is assumed not to return. The layer is one packing in a small periodic cell, on an ideal slab, and a missing molecule repeats in every cell. A real layer has a range of gaps, and boundaries and dirt, and can spread aside to make room. A co-reactant can also change it, as by hydrolysing a silane's remaining ligands. So these numbers don't say whether a real film grows. No barrier in a layer has been checked against a measurement. Forty cases on layers were searched again, from another seed and with twice the effort. In r²SCAN+rVV10, 76 bound states moved by 0.06 eV on average (5% of the binding), and three were lower by 0.2 to 0.9 eV. 126 reactions' tops moved by 0.15 eV (13% of their mean distance from the gas's level): 12 were lower by 0.2 to 1.3 eV, and 14 higher by 0.2 to 1.0. So the fastest rate at 250 °C moved over a hundredfold on 17 of 75 faces. Both searches share their potentials and their rules for sites, and can miss the same path. These are calculated steps on ideal slabs, and no forecast of whether or where a film grows, even where the methods agree. A rule that we built on such steps called 22 of 50 published cases of selective deposition rightly (44%), where always saying “no selectivity” gets 25."], "members": [{"member": "bare Mo(110)", "r²SCAN+rVV10": -2.58, "rev-vdW-DF2": -2.07, "optB88-vdW": -2.24}, {"member": "bare TiN(100)", "r²SCAN+rVV10": -2.95, "rev-vdW-DF2": -2.12, "optB88-vdW": -2.46}, {"member": "bare W(110)", "note": "It's held by a transfer of charge, with no bond, and so this depends on its coverage.", "r²SCAN+rVV10": -1.93, "rev-vdW-DF2": -1.49, "optB88-vdW": -1.72}], "agreement": {"margin": 0.1, "all methods": {"on_each_member's_sign": {"agree": 3, "disagree": 0}, "on_each_pair's_order": {"agree": 2, "disagree": 0, "too_close_to_tell": 1}}, "rev-vdW-DF2 against r²SCAN+rVV10": {"on_each_member's_sign": {"agree": 3, "disagree": 0}, "on_each_pair's_order": {"agree": 2, "disagree": 0, "too_close_to_tell": 1}, "mean_difference": 0.593, "mean_absolute_difference_as_percent_of_the_mean_size": 23.9, "mean_absolute_difference_in_changes_between_members_as_percent_of_their_mean_size": 38.2}, "optB88-vdW against r²SCAN+rVV10": {"on_each_member's_sign": {"agree": 3, "disagree": 0}, "on_each_pair's_order": {"agree": 3, "disagree": 0}, "mean_difference": 0.347, "mean_absolute_difference_as_percent_of_the_mean_size": 13.9, "mean_absolute_difference_in_changes_between_members_as_percent_of_their_mean_size": 27.5}}}, {"quantity": "the whole precursor's adsorption energy on the layer with one molecule missing, in eV", "methods_and_checks": ["Plane-wave PAW DFT on slabs in the DFT code. Learned potentials proposed the structures, r²SCAN+rVV10 converged them, and any other method is a single point on those. Energies have no zero-point terms. Each member has the fastest of its searched reactions, by transition-state theory at 250 °C and 10 Pa, so the sort can change along the series. A product can fall back until its by-product leaves, or until a further step uses it up, which is assumed to take a second. An H atom that splits off an arriving molecule on a metal is assumed not to return. The layer is one packing in a small periodic cell, on an ideal slab, and a missing molecule repeats in every cell. A real layer has a range of gaps, and boundaries and dirt, and can spread aside to make room. A co-reactant can also change it, as by hydrolysing a silane's remaining ligands. So these numbers don't say whether a real film grows. No barrier in a layer has been checked against a measurement. Forty cases on layers were searched again, from another seed and with twice the effort. In r²SCAN+rVV10, 76 bound states moved by 0.06 eV on average (5% of the binding), and three were lower by 0.2 to 0.9 eV. 126 reactions' tops moved by 0.15 eV (13% of their mean distance from the gas's level): 12 were lower by 0.2 to 1.3 eV, and 14 higher by 0.2 to 1.0. So the fastest rate at 250 °C moved over a hundredfold on 17 of 75 faces. Both searches share their potentials and their rules for sites, and can miss the same path. These are calculated steps on ideal slabs, and no forecast of whether or where a film grows, even where the methods agree. A rule that we built on such steps called 22 of 50 published cases of selective deposition rightly (44%), where always saying “no selectivity” gets 25."], "members": [{"member": "bare Mo(110)", "r²SCAN+rVV10": -4.36, "rev-vdW-DF2": -3.54, "optB88-vdW": -3.68}, {"member": "bare TiN(100)", "r²SCAN+rVV10": -3.98, "rev-vdW-DF2": -3.25, "optB88-vdW": -3.58}, {"member": "bare W(110)", "r²SCAN+rVV10": -4.51, "rev-vdW-DF2": -4.03, "optB88-vdW": -4.03}], "agreement": {"margin": 0.1, "all methods": {"on_each_member's_sign": {"agree": 3, "disagree": 0}, "on_each_pair's_order": {"agree": 2, "disagree": 0, "too_close_to_tell": 1}}, "rev-vdW-DF2 against r²SCAN+rVV10": {"on_each_member's_sign": {"agree": 3, "disagree": 0}, "on_each_pair's_order": {"agree": 3, "disagree": 0}, "mean_difference": 0.677, "mean_absolute_difference_as_percent_of_the_mean_size": 15.8, "mean_absolute_difference_in_changes_between_members_as_percent_of_their_mean_size": 64.2}, "optB88-vdW against r²SCAN+rVV10": {"on_each_member's_sign": {"agree": 3, "disagree": 0}, "on_each_pair's_order": {"agree": 2, "disagree": 0, "too_close_to_tell": 1}, "mean_difference": 0.52, "mean_absolute_difference_as_percent_of_the_mean_size": 12.1, "mean_absolute_difference_in_changes_between_members_as_percent_of_their_mean_size": 52.8}}}]}